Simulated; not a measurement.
{"property": "binding of a point defect to a dislocation", "host": "W", "host_structure": "bcc", "dislocation": "1/2⟨111⟩ 71° mixed dislocation", "burgers_vector": "1/2⟨111⟩, 2.73 Å long", "line": "⟨111⟩", "glide_plane": "{110}", "defect": "Ti in place of W", "series": ["Substitutes for W, and its vacancy, at the 1/2⟨111⟩ 71° mixed dislocation in W, by defect", "Ti in place of W at the dislocations of W, by dislocation", "Substitutional Ti at the 1/2⟨111⟩ 71° mixed dislocation in bcc elements, by host"], "definition": "The defect's energy in the perfect crystal less that at its best place found at the core, each over the same cell without it, so that a positive value means attraction. The defect is defined by the atoms added and removed, and may take any shape.", "cell": "A periodic cell of 609 atoms, 8.2 Å long along the line, has two straight dislocations of opposite sign. Each lies 22 Å from the nearest other, and the cell was strained to cancel its mean normal stresses across the line, which leaves shear stresses of up to 0.9 GPa. One dislocation takes the defect.", "method": "Plane-wave PAW DFT in our DFT code, at 0 K, with no vibrations or spin–orbit coupling. Every run has a cutoff of 330 eV (the middle of its fade, and below the program's default for many elements), with our DFT code's larger frozen core for W, and Gaussian smearing of 0.25 eV. PBEsol relaxed the structures, at its own lattice. The values in r²SCAN and RPBE are single points on those, scaled to each one's own volume. Each supercell's energy follows our DFT code's search for lower electronic states, magnetic ones included. The reference is a perfect supercell of 216 atoms with the same length along the line. Forces are under 0.02 eV/Å, with the atoms over 11 Å across the line from the defect held, on a 1×1×2 k-mesh that is shifted by a quarter step. Half-shifted meshes of 2×2×8 and 3×3×8 in the two cells, run from the same moments with no new search, change PBEsol's binding by +0.03 eV, which is added to each method's value. They also decide between places within 0.08 eV.", "search": "At the core the learned potential PET-MAD made 31 relaxations, from unlike sites and from random leaps. DFT relaxed 5 structures: the lowest of those and some sites picked for their strain or bonding. The perfect crystal was searched likewise, with 1 in DFT.", "known_errors": "This kind of calculation narrowly missed its check against measurements. r²SCAN gave 9 of 13 bindings within a factor of 1.5 (median error 18%), while H in Al, N in Fe, O in Ta and Ag in Al were 36 to 70% too weak. Differences between like cases had 13 of 16 signs right, but a median error of 53%, where 50% was allowed. That covers only the hosts Al, Fe, Ni, Cu, Ag, Ta and W. In a test with embedded-atom potentials, this cell bound a vacancy 9% more strongly in W and 9% more strongly in Fe than a cell over twice as wide. In 5 DFT repeats, a line at least half as long again changed the binding by 0.015 eV (3%) on average. In 11 random cases, a search twice as wide and from another seed changed none by over 0.03 eV (3%). On nine bindings in Al, Cu, Mo and W, eight of them in smaller cells, r²SCAN in VASP differed by 0.012 eV (2%) on average, and by at most 0.035 eV (9%). On 27 in Al, Nb and Ta it differed by 0.029 eV (4%) on average, and most for Fe, whose moments differed too: by 0.12 eV (14%) in Ta, and by 0.23 eV in Nb, where our DFT code found no binding. In 58 tests of r²SCAN, PBEsol and RPBE on small cells, these settings gave forces within 0.5% of those at 600 eV with the default cores.", "binding_energy_eV": {"PBEsol": 0.11, "r²SCAN": 0.18, "RPBE": 0.16}, "agreement": "All find attraction. They span 0.07 eV, or 47% of their mean size.", "by_place": {"about": "PBEsol's binding at each unlike place that it relaxed, on the relaxations' mesh, plus the finer meshes' change of the best place's binding. So the other rows can be 0.1 eV off.", "columns": ["x from the core's middle (Å)", "y", "the clean site's volume (% over the crystal's)", "nearest atoms", "binding (eV)"], "rows": [[-1.5, 1.9, 13.0, "11 W at 2.71–3.32 Å", 0.11], [3.6, -0.3, -1.5, "11 W at 2.50–3.10 Å", 0.07], [0.0, -2.7, -5.1, "14 W at 2.60–3.11 Å", 0.03], [-16.2, 0.2, -0.1, "14 W at 2.72–3.15 Å", 0.03, "between the dislocations"], [1.2, -0.5, -2.9, "10 W at 2.45–3.05 Å", -0.06]]}, "structures_in_PBEsol": {"about": "Of the main states. Atoms are given in Å from the guest, with z along the line, and at the core y normal to {110}. The crystal's nearest neighbours are 2.73 Å apart. A Löwdin charge depends on its basis, and suits only a comparison of the two places.", "clean_core": {"atoms_unlike_the_crystal's_by_common_neighbour_analysis_in_2.73_ang_of_line": {"other": 4}}, "at_the_core": {"ang_from_the_core's_middle": 2.4, "side": "away from the extra half-plane (stretched)", "clean_site's_Voronoi_volume_percent_over_the_crystal's": 13.0, "nearest_atoms": "11 W at 2.71–3.32 Å", "ang_off_its_site": 0.08, "host_atoms_that_moved_over_0.3_bonds": 0, "Lowdin_charge_e": 0.34, "moment_added_to_the_cell_muB": 0.0, "atoms": ["Ti 0.00 0.00 0.00", "W 0.38 -2.40 -1.22", "W -1.26 2.22 0.94", "W -0.07 0.02 2.74", "W 1.57 2.13 -0.77", "W -0.06 0.00 -2.76", "W 0.37 -2.38 1.52", "W -2.84 0.12 -1.00", "W -2.00 -2.21 0.68", "W -1.25 2.20 -1.79", "W 1.56 2.10 1.97", "W -2.83 0.12 1.74", "W 3.18 0.03 1.22", "W 3.18 0.03 -1.52", "W 2.69 -2.35 -0.32", "W -2.00 -2.21 -2.05"]}, "in_the_perfect_crystal": {"nearest_atoms": "14 W at 2.73–3.15 Å", "ang_off_its_site": 0.0, "host_atoms_that_moved_over_0.3_bonds": 0, "Lowdin_charge_e": 0.3, "moment_added_to_the_cell_muB": 0.0, "atoms": ["Ti 0.00 0.00 0.00", "W 2.58 0.00 0.91", "W -2.58 0.00 -0.91", "W 1.29 -2.23 -0.91", "W -1.29 -2.23 0.91", "W -1.29 2.23 0.91", "W 1.29 2.23 -0.91", "W 0.00 0.00 2.74", "W 0.00 0.00 -2.74", "W 1.28 2.22 1.82", "W -1.28 -2.22 -1.82", "W 1.28 -2.22 1.82", "W 2.57 0.00 -1.82", "W -2.57 0.00 1.82", "W -1.28 2.22 -1.82"]}}, "run_times": ["PBEsol relaxation of the host alone in the dipole's cell, with a search for lower electronic states, in our DFT code (609 atoms): 134 s on one H200.", "a search of a defect's sites and shapes, with the learned potential PET-MAD, 2 runs (216 to 609 atoms): 79 to 98 s each on 16 vCPUs (AMD EPYC).", "PBEsol relaxation of the defect in the dipole's cell, with a search for lower electronic states, in our DFT code, 5 runs (609 atoms): 129 to 140 s each on one H100.", "PBEsol single point of the host alone in the dipole's cell, on a finer mesh, in our DFT code (609 atoms): 82 s on one H100.", "PBEsol single point of the defect in the dipole's cell, on a finer mesh, in our DFT code, 3 runs (609 atoms): 89 to 91 s each on one H100.", "r²SCAN single point of the defect in the dipole's cell, with a search for lower electronic states, in our DFT code (609 atoms): 206 s on one H100.", "r²SCAN single point of the host alone in the dipole's cell, with a search for lower electronic states, in our DFT code (609 atoms): 190 s on one H200.", "RPBE single point of the defect in the dipole's cell, with a search for lower electronic states, in our DFT code (609 atoms): 122 s on one H100.", "RPBE single point of the host alone in the dipole's cell, with a search for lower electronic states, in our DFT code (609 atoms): 99 s on one H100.", "PBEsol relaxation of the host alone in the perfect supercell, with a search for lower electronic states, in our DFT code (216 atoms): 1,036 s on 8 vCPUs (AMD EPYC).", "PBEsol relaxation of the defect in the perfect supercell, with a search for lower electronic states, in our DFT code (216 atoms): 1,196 s on 8 vCPUs (AMD EPYC).", "PBEsol single point of the host alone in the perfect supercell, on a finer mesh, in our DFT code (216 atoms): 25 s on one H200.", "PBEsol single point of the defect in the perfect supercell, on a finer mesh, in our DFT code (216 atoms): 29 s on one H200.", "r²SCAN single point of the defect in the perfect supercell, with a search for lower electronic states, in our DFT code (216 atoms): 1,488 s on 8 vCPUs (AMD EPYC).", "r²SCAN single point of the host alone in the perfect supercell, with a search for lower electronic states, in our DFT code (216 atoms): 1,299 s on 8 vCPUs (AMD EPYC).", "RPBE single point of the defect in the perfect supercell, with a search for lower electronic states, in our DFT code (216 atoms): 808 s on 8 vCPUs (AMD EPYC).", "RPBE single point of the host alone in the perfect supercell, with a search for lower electronic states, in our DFT code (216 atoms): 767 s on 8 vCPUs (AMD EPYC)."]}